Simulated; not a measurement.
{"film": "amorphous In–Ga–Zn oxide (In:Ga:Zn = 1:3:2)", "defect": "one added O", "method": "Plane-wave PAW DFT in our DFT code, at the one k-point (¼, ¼, ¼) and at the film's own fixed lattice. r²SCAN found the structures, with the middle of a smooth cutoff at 330 eV in the searches and then at 540 eV. HSE06, DD-PBE0 and HISS are single points at those structures, at 510 eV. DD-PBE0 has 1/ε∞ = 0.294 of exact exchange, by the film's calculated ε∞, and HISS is a double range-separated hybrid. An even number of electrons was relaxed without spin, and then tested for a lower magnetic state in r²SCAN, but in the hybrids only at a peroxide's saddles with a narrow gap. \"HSE06, relaxed\" is no single point, but has each structure converged again in HSE06. At each charge DFT relaxed starting structures about the site. Where a first round of those gave a form of the wanted sort, with an even number of electrons, a learned potential proposed more. The lowest form of that sort was taken, which needn't be the lowest in the cell. Where hops were searched, it then settled, step by step, into any lower minimum that it reaches with its charge kept, either over less than 0.2 eV or, if that minimum is no hop away, by a way no higher than its lowest hop. The film wasn't annealed about it. At −2 the added O is an oxide ion like the rest, and is taken to be the one that is left over when all O are matched to the perfect film's sites by the least movement. At 0 two O are bonded, as a peroxide. The first starts lay within about 3.5 Å of the chosen O, and were followed wherever they relaxed to. The charge −1, which has one hole within 4.2 Å of the added O, was searched from their forms. A single hole counts as trapped if two atoms have at least 0.45 of its spin in r²SCAN, by Hirshfeld's moments. r²SCAN tends to spread a hole, and to distort the film too little about it. It may find none where a hybrid would, and the hybrids' single points may bind one too weakly. That, or a missed form, would make the correlation energy U too low. So a hole was also relaxed in HSE06 directly, with the metals pushed back from one O near the defect, and the spin set there. It began from r²SCAN's lowest minimum, or from the form with no hole, and r²SCAN's starts may include its result. In \"HSE06, relaxed\", levels and comparisons between sites take the lower of the two forms, unless that hole went over 4.2 Å away. Where it's over 0.1 eV the lower, those comparisons leave out the other methods' values that involve this charge, as a film's means always do. They leave out those values in every method where HSE06's hole didn't stay at the defect, and r²SCAN's lies over 0.2 eV above one that spread or went elsewhere. A hop moves the defect by over 1.5 Å, or changes which anions are bonded to each other. It keeps its charge all the way, and in r²SCAN has a barrier back of at least 0.15 eV. Ways on which the charge leaves for a band weren't aimed at, and don't count. An oxide ion often moves by pushing on the next, so any O within 3 Å of it may make that move. But where the spare's own place moves no more than 1.5 Å, it's called a rearrangement, and isn't ranked among the ion's hops. A peroxide's paths were searched without spin, so a lower one on which its two holes part would be missed. A hop's barrier is r²SCAN's highest saddle over the start, with no zero-point energy or correction for images. Where it has several, those within 0.1 eV of that one were tested too, and some lower ones, as where its prefactor is large. So was every saddle at which a peroxide's bond is over 1.6 Å long, or shared with a third O, as the hybrids raise those. Its rate adds the waiting time over any of them that lengthens the wait by a quarter or more in some method. An untested one may still be the slowest. A rate is along that one way, and counts no time in any minimum but the start. A hop's end may fall further. A single hop may be undone, so these aren't the activation energies of diffusion. Rates are from harmonic transition-state theory with quantum modes and no thermal expansion, times Skodje and Truhlar's tunnelling factor for a parabolic barrier. A prefactor is one saddle's rate divided by exp(−barrier/kT), so it includes the zero-point energy, which the barrier leaves out. Every method's rate has r²SCAN's prefactor, in which any other mode within 15 cm⁻¹ of zero counts as 15. A hop is a site's lowest of its sort in r²SCAN, even where the defect would sooner ionise. A site has no value where none of that sort was converged, and may have none where its search suggests a lower one, so those that have one needn't be typical. Nor has it one in a method in which the hop is shallow, with a filled level at its start or a counted saddle over the conduction edge or within 0.3 eV of it. Of a site's hops that end with the same sort of bonds among anions, only the lowest counts, and none does where a lower way was left unjoined. Two sites that lead to one form and hop count once. Each quantity is over the sites that have it in all the methods shown, if there are at least four, and a method that lacks over a fifth of its sites isn't shown. Any groups are by the metals about the defect's anion at the start.", "film's_making": "The film is modelled by 8 cubic, periodic and stoichiometric cells of 168 atoms, with no surface and no hydrogen of their own. A learned potential cooled each from a melt, at 10 K/ps from 1,900 to 700 K, at no pressure. r²SCAN relaxed the cells to zero pressure, though a cube keeps a shear stress of about 1 GPa, and aged them: it put a vacancy (neutral, and +2) or a proton at each O, or a hydride beside each metal atom, relaxed, undid that and relaxed again, and kept any form that was over 0.04 eV lower with no O–O or metal–metal bond. A wider search can still find lower ones. A sputtered or ALD film isn't made so, and its structure may differ.", "known_errors": {"hops": "At 14 sites of seven such defects in two compositions, r²SCAN's search was repeated with about twice the starts and paths. Two, of F and Cl in an O's place, found lower starts and hadn't ended. Of the others' 14 lowest barriers, eight stayed within 0.05 eV, and six fell, by 3 to 23%, so a lower hop is often missed. Converged again in cells four times as large, in r²SCAN at the lower cutoff, 13 barriers moved by 0.06 eV (root mean square; 4% of their mean), and one of them by about 20%. Another, which moves 26 atoms, didn't converge there. At the same structures, 94 r²SCAN barriers, none of them O₂'s, differed in VASP by 0.05 eV (root mean square; 4% of their mean), and the oxide ion's by 9%. Against the RPA at the same structures, 131 barriers of F, Cl, N₂ and the oxide ion differed by 8% in r²SCAN, 4% in HSE06, 5% in DD-PBE0 and 14% in HISS (root mean squares, over their mean of 1.3 eV). But 31 of a peroxide were on average 5% under the RPA's in r²SCAN, and 28% over it in HSE06, 33% in DD-PBE0 and 55% in HISS. These defects' prefactors weren't tested, and nor was the harmonic approximation."}, "lab_check": {"hops": "We know of no measured barrier or rate that is surely this defect's, so these values are unchecked."}, "density_g/cm³": 5.48, "sites": "16 in 8 cells, each an O that was chosen at random, apart from its cell's others", "sites_at_which_a_hop_was_found,_by_charge": {"−2": 16, "0": 16}, "the barrier of the lowest hop found at charge −2 (the spare oxide ion moves on), in eV": {"sites": 15, "mean": {"r²SCAN": 0.93, "HSE06": 0.94, "DD-PBE0": 0.95, "HISS": 0.98, "HSE06, relaxed": 0.93}, "standard_deviation": {"r²SCAN": 0.44, "HSE06": 0.43, "DD-PBE0": 0.42, "HISS": 0.43, "HSE06, relaxed": 0.43}, "least": {"r²SCAN": 0.22, "HSE06": 0.21, "DD-PBE0": 0.21, "HISS": 0.18, "HSE06, relaxed": 0.2}, "most": {"r²SCAN": 1.72, "HSE06": 1.6, "DD-PBE0": 1.59, "HISS": 1.68, "HSE06, relaxed": 1.59}, "HSE06's_mean_by_the_metals": {"Ga2Zn": "1.20 at 4 sites", "InGaZn": "1.01 at 3 sites"}, "note": "At 1 of them, in some method and with electrons at the conduction edge, the defect may sooner change its charge."}, "log10 of the rate per second of the lowest hop found at charge −2 (the spare oxide ion moves on), at 100 °C": {"sites": 15, "mean": {"r²SCAN": 0.4, "HSE06": 0.3, "DD-PBE0": 0.2, "HISS": -0.2, "HSE06, relaxed": 0.4}, "standard_deviation": {"r²SCAN": 6.4, "HSE06": 6.1, "DD-PBE0": 6.0, "HISS": 5.9, "HSE06, relaxed": 6.1}}, "log10 of the rate per second of the lowest hop found at charge −2 (the spare oxide ion moves on), at 250 °C": {"sites": 15, "mean": {"r²SCAN": 4.0, "HSE06": 4.0, "DD-PBE0": 3.8, "HISS": 3.5, "HSE06, relaxed": 4.0}, "standard_deviation": {"r²SCAN": 4.6, "HSE06": 4.4, "DD-PBE0": 4.3, "HISS": 4.3, "HSE06, relaxed": 4.4}}, "log10 of the rate per second of the lowest hop found at charge −2 (the spare oxide ion moves on), at 400 °C": {"sites": 15, "mean": {"r²SCAN": 6.0, "HSE06": 5.9, "DD-PBE0": 5.9, "HISS": 5.6, "HSE06, relaxed": 6.0}, "standard_deviation": {"r²SCAN": 3.7, "HSE06": 3.5, "DD-PBE0": 3.4, "HISS": 3.4, "HSE06, relaxed": 3.5}}, "the barrier of the lowest hop found at charge 0 (the O–O bond passes to another pair of O), in eV": {"sites": 16, "mean": {"r²SCAN": 1.03, "HSE06": 1.45, "DD-PBE0": 1.55, "HISS": 1.79, "HSE06, relaxed": 1.44}, "standard_deviation": {"r²SCAN": 0.23, "HSE06": 0.23, "DD-PBE0": 0.23, "HISS": 0.24, "HSE06, relaxed": 0.23}, "least": {"r²SCAN": 0.65, "HSE06": 1.07, "DD-PBE0": 1.15, "HISS": 1.32, "HSE06, relaxed": 1.08}, "most": {"r²SCAN": 1.44, "HSE06": 1.87, "DD-PBE0": 1.99, "HISS": 2.25, "HSE06, relaxed": 1.86}, "note": "At 16 of them, in some method and with electrons at the conduction edge, the defect may sooner change its charge."}, "log10 of the rate per second of the lowest hop found at charge 0 (the O–O bond passes to another pair of O), at 100 °C": {"sites": 16, "mean": {"r²SCAN": -0.7, "HSE06": -6.3, "DD-PBE0": -7.8, "HISS": -10.9, "HSE06, relaxed": -6.3}, "standard_deviation": {"r²SCAN": 3.1, "HSE06": 3.1, "DD-PBE0": 3.1, "HISS": 3.2, "HSE06, relaxed": 3.1}}, "log10 of the rate per second of the lowest hop found at charge 0 (the O–O bond passes to another pair of O), at 250 °C": {"sites": 16, "mean": {"r²SCAN": 3.2, "HSE06": -0.8, "DD-PBE0": -1.8, "HISS": -4.1, "HSE06, relaxed": -0.8}, "standard_deviation": {"r²SCAN": 2.2, "HSE06": 2.2, "DD-PBE0": 2.2, "HISS": 2.2, "HSE06, relaxed": 2.2}}, "log10 of the rate per second of the lowest hop found at charge 0 (the O–O bond passes to another pair of O), at 400 °C": {"sites": 16, "mean": {"r²SCAN": 5.4, "HSE06": 2.2, "DD-PBE0": 1.5, "HISS": -0.3, "HSE06, relaxed": 2.3}, "standard_deviation": {"r²SCAN": 1.7, "HSE06": 1.7, "DD-PBE0": 1.7, "HISS": 1.7, "HSE06, relaxed": 1.7}}}